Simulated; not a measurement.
{"series": "Diffusion of N along grain boundaries of Ta (bcc)", "what_changes": "the boundary", "about": "These values are gathered from the members' own records, and the series may have further members that aren't given here. A pair of members is compared in the methods that have both. The methods disagree on it if two put it in opposite orders, each by more than any stated margin, and it's otherwise too close to tell if one is within that margin. Signs are counted likewise. A percentage is null where the mean size is within the margin. Agreement between methods doesn't show that they're right.", "quantities": [{"quantity": "activation energy in the easiest direction, in eV", "methods_and_checks": ["r²SCAN forms and saddles in the DFT code, from a learned potential's search, with the other methods as single points on those structures, scaled to their own lattices. They're at 0 K, with one defect in a small periodic cell. Each activation energy counts from the lowest state in its own cell, so a boundary that binds the mover can have a higher one than the crystal and still carry more. H, B, C, N and O were made to travel only as interstitials. This sort missed its lab check, of activation energies in metals. Differences between guests in one metal were off by 0.41 eV, or 148% of their measured size. Differences between metals' self-diffusion were off by 0.50 eV, or 54% of their measured size. Most guests' measurements are of the triple product, which includes segregation, and were compared with the route's top over the guest in the perfect crystal. The median of three of our higher-energy boundaries stood for a polycrystal. Each was taken in its easiest direction, though a real polycrystal needs the harder ones too."], "members": [{"member": "Σ3 (112)[1-10] symmetric tilt boundary", "r²SCAN": 1.99, "PBEsol": 2.04, "RPBE": 1.82}, {"member": "Σ7 (321)[-111] symmetric tilt boundary", "r²SCAN": 1.36, "PBEsol": 1.3, "RPBE": 1.26}, {"member": "Σ11 (332)[1-10] symmetric tilt boundary", "r²SCAN": 2.11, "PBEsol": 2.0, "RPBE": 1.92}, {"member": "Σ9 (114)[1-10] symmetric tilt boundary", "r²SCAN": 2.01, "PBEsol": 2.02, "RPBE": 1.81}, {"member": "Σ3 (111)[1-10] symmetric tilt boundary", "r²SCAN": 2.45, "PBEsol": 2.46, "RPBE": 2.22}, {"member": "Σ5 (310)[001] symmetric tilt boundary", "r²SCAN": 1.4, "PBEsol": 1.31, "RPBE": 1.2}, {"member": "Σ5 (210)[001] symmetric tilt boundary", "r²SCAN": 2.01, "PBEsol": 1.99, "RPBE": 1.84}], "agreement": {"margin": 0.05, "all methods": {"on_each_member's_sign": {"agree": 7, "disagree": 0}, "on_each_pair's_order": {"agree": 14, "disagree": 0, "too_close_to_tell": 7}}, "PBEsol against r²SCAN": {"on_each_member's_sign": {"agree": 7, "disagree": 0}, "on_each_pair's_order": {"agree": 14, "disagree": 0, "too_close_to_tell": 7}, "mean_difference": -0.03, "mean_absolute_difference_as_percent_of_the_mean_size": 2.6, "mean_absolute_difference_in_changes_between_members_as_percent_of_their_mean_size": 15.9}, "RPBE against r²SCAN": {"on_each_member's_sign": {"agree": 7, "disagree": 0}, "on_each_pair's_order": {"agree": 17, "disagree": 0, "too_close_to_tell": 4}, "mean_difference": -0.18, "mean_absolute_difference_as_percent_of_the_mean_size": 9.5, "mean_absolute_difference_in_changes_between_members_as_percent_of_their_mean_size": 10.2}}}, {"quantity": "segregation energy of the lowest state, in eV (negative where it's bound)", "methods_and_checks": ["r²SCAN forms and saddles in the DFT code, from a learned potential's search, with the other methods as single points on those structures, scaled to their own lattices. They're at 0 K, with one defect in a small periodic cell. Each activation energy counts from the lowest state in its own cell, so a boundary that binds the mover can have a higher one than the crystal and still carry more. H, B, C, N and O were made to travel only as interstitials. This sort missed its lab check, of activation energies in metals. Differences between guests in one metal were off by 0.41 eV, or 148% of their measured size. Differences between metals' self-diffusion were off by 0.50 eV, or 54% of their measured size. Most guests' measurements are of the triple product, which includes segregation, and were compared with the route's top over the guest in the perfect crystal. The median of three of our higher-energy boundaries stood for a polycrystal. Each was taken in its easiest direction, though a real polycrystal needs the harder ones too."], "members": [{"member": "Σ3 (112)[1-10] symmetric tilt boundary", "r²SCAN": -0.39, "PBEsol": -0.42, "RPBE": -0.38}, {"member": "Σ7 (321)[-111] symmetric tilt boundary", "r²SCAN": -0.31, "PBEsol": -0.41, "RPBE": -0.32}, {"member": "Σ11 (332)[1-10] symmetric tilt boundary", "r²SCAN": -0.49, "PBEsol": -0.55, "RPBE": -0.51}, {"member": "Σ9 (114)[1-10] symmetric tilt boundary", "r²SCAN": -0.5, "PBEsol": -0.56, "RPBE": -0.49}, {"member": "Σ3 (111)[1-10] symmetric tilt boundary", "r²SCAN": -0.66, "PBEsol": -0.68, "RPBE": -0.61}, {"member": "Σ5 (310)[001] symmetric tilt boundary", "r²SCAN": -0.52, "PBEsol": -0.53, "RPBE": -0.51}, {"member": "Σ5 (210)[001] symmetric tilt boundary", "r²SCAN": -0.69, "PBEsol": -0.76, "RPBE": -0.65}], "agreement": {"margin": 0.05, "all methods": {"on_each_member's_sign": {"agree": 7, "disagree": 0}, "on_each_pair's_order": {"agree": 16, "disagree": 0, "too_close_to_tell": 5}}, "PBEsol against r²SCAN": {"on_each_member's_sign": {"agree": 7, "disagree": 0}, "on_each_pair's_order": {"agree": 16, "disagree": 0, "too_close_to_tell": 5}, "mean_difference": -0.05, "mean_absolute_difference_as_percent_of_the_mean_size": 9.8, "mean_absolute_difference_in_changes_between_members_as_percent_of_their_mean_size": 23.4}, "RPBE against r²SCAN": {"on_each_member's_sign": {"agree": 7, "disagree": 0}, "on_each_pair's_order": {"agree": 17, "disagree": 0, "too_close_to_tell": 4}, "mean_difference": 0.0129, "mean_absolute_difference_as_percent_of_the_mean_size": 4.2, "mean_absolute_difference_in_changes_between_members_as_percent_of_their_mean_size": 18.1}}}, {"quantity": "activation energy in the easiest direction less the perfect crystal's, in eV", "methods_and_checks": ["r²SCAN forms and saddles in the DFT code, from a learned potential's search, with the other methods as single points on those structures, scaled to their own lattices. They're at 0 K, with one defect in a small periodic cell. Each activation energy counts from the lowest state in its own cell, so a boundary that binds the mover can have a higher one than the crystal and still carry more. H, B, C, N and O were made to travel only as interstitials. This sort missed its lab check, of activation energies in metals. Differences between guests in one metal were off by 0.41 eV, or 148% of their measured size. Differences between metals' self-diffusion were off by 0.50 eV, or 54% of their measured size. Most guests' measurements are of the triple product, which includes segregation, and were compared with the route's top over the guest in the perfect crystal. The median of three of our higher-energy boundaries stood for a polycrystal. Each was taken in its easiest direction, though a real polycrystal needs the harder ones too."], "members": [{"member": "Σ3 (112)[1-10] symmetric tilt boundary", "r²SCAN": 0.44, "PBEsol": 0.49, "RPBE": 0.43}, {"member": "Σ7 (321)[-111] symmetric tilt boundary", "r²SCAN": -0.18, "PBEsol": -0.25, "RPBE": -0.13}, {"member": "Σ11 (332)[1-10] symmetric tilt boundary", "r²SCAN": 0.57, "PBEsol": 0.45, "RPBE": 0.53}, {"member": "Σ9 (114)[1-10] symmetric tilt boundary", "r²SCAN": 0.46, "PBEsol": 0.47, "RPBE": 0.42}, {"member": "Σ3 (111)[1-10] symmetric tilt boundary", "r²SCAN": 0.9, "PBEsol": 0.91, "RPBE": 0.83}, {"member": "Σ5 (310)[001] symmetric tilt boundary", "r²SCAN": -0.15, "PBEsol": -0.24, "RPBE": -0.19}, {"member": "Σ5 (210)[001] symmetric tilt boundary", "r²SCAN": 0.46, "PBEsol": 0.44, "RPBE": 0.45}], "agreement": {"margin": 0.05, "all methods": {"on_each_member's_sign": {"agree": 7, "disagree": 0}, "on_each_pair's_order": {"agree": 14, "disagree": 0, "too_close_to_tell": 7}}, "PBEsol against r²SCAN": {"on_each_member's_sign": {"agree": 7, "disagree": 0}, "on_each_pair's_order": {"agree": 14, "disagree": 0, "too_close_to_tell": 7}, "mean_difference": -0.0329, "mean_absolute_difference_as_percent_of_the_mean_size": 11.7, "mean_absolute_difference_in_changes_between_members_as_percent_of_their_mean_size": 16.8}, "RPBE against r²SCAN": {"on_each_member's_sign": {"agree": 7, "disagree": 0}, "on_each_pair's_order": {"agree": 17, "disagree": 0, "too_close_to_tell": 4}, "mean_difference": -0.0229, "mean_absolute_difference_as_percent_of_the_mean_size": 8.2, "mean_absolute_difference_in_changes_between_members_as_percent_of_their_mean_size": 9.6}}}, {"quantity": "activation energy of that mover's dilute flux in the easiest direction less the perfect crystal's, in eV (with the segregation energy counted)", "methods_and_checks": ["r²SCAN forms and saddles in the DFT code, from a learned potential's search, with the other methods as single points on those structures, scaled to their own lattices. They're at 0 K, with one defect in a small periodic cell. Each activation energy counts from the lowest state in its own cell, so a boundary that binds the mover can have a higher one than the crystal and still carry more. H, B, C, N and O were made to travel only as interstitials. This sort missed its lab check, of activation energies in metals. Differences between guests in one metal were off by 0.41 eV, or 148% of their measured size. Differences between metals' self-diffusion were off by 0.50 eV, or 54% of their measured size. Most guests' measurements are of the triple product, which includes segregation, and were compared with the route's top over the guest in the perfect crystal. The median of three of our higher-energy boundaries stood for a polycrystal. Each was taken in its easiest direction, though a real polycrystal needs the harder ones too."], "members": [{"member": "Σ3 (112)[1-10] symmetric tilt boundary", "r²SCAN": 0.06, "PBEsol": 0.07, "RPBE": 0.05}, {"member": "Σ7 (321)[-111] symmetric tilt boundary", "r²SCAN": -0.49, "PBEsol": -0.66, "RPBE": -0.45}, {"member": "Σ11 (332)[1-10] symmetric tilt boundary", "r²SCAN": 0.08, "PBEsol": -0.1, "RPBE": 0.01}, {"member": "Σ9 (114)[1-10] symmetric tilt boundary", "r²SCAN": -0.03, "PBEsol": -0.09, "RPBE": -0.08}, {"member": "Σ3 (111)[1-10] symmetric tilt boundary", "r²SCAN": 0.25, "PBEsol": 0.22, "RPBE": 0.22}, {"member": "Σ5 (310)[001] symmetric tilt boundary", "r²SCAN": -0.67, "PBEsol": -0.77, "RPBE": -0.69}, {"member": "Σ5 (210)[001] symmetric tilt boundary", "r²SCAN": -0.23, "PBEsol": -0.32, "RPBE": -0.2}], "agreement": {"margin": 0.05, "all methods": {"on_each_member's_sign": {"agree": 4, "disagree": 1, "too_close_to_tell": 2}, "on_each_pair's_order": {"agree": 19, "disagree": 0, "too_close_to_tell": 2}}, "PBEsol against r²SCAN": {"on_each_member's_sign": {"agree": 5, "disagree": 1, "too_close_to_tell": 1}, "on_each_pair's_order": {"agree": 19, "disagree": 0, "too_close_to_tell": 2}, "mean_difference": -0.0886, "mean_absolute_difference_as_percent_of_the_mean_size": 35.4, "mean_absolute_difference_in_changes_between_members_as_percent_of_their_mean_size": 21.2}, "RPBE against r²SCAN": {"on_each_member's_sign": {"agree": 4, "disagree": 0, "too_close_to_tell": 3}, "on_each_pair's_order": {"agree": 20, "disagree": 0, "too_close_to_tell": 1}, "mean_difference": -0.0157, "mean_absolute_difference_as_percent_of_the_mean_size": 13.8, "mean_absolute_difference_in_changes_between_members_as_percent_of_their_mean_size": 12.2}}}]}